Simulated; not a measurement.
{"series": "Local modes of Si_In–O_i in bixbyite In₂O₃, by charge", "what_changes": "the charge", "about": "These values are gathered from the members' own records, and the series may have further members that aren't given here. A pair of members is compared in the methods that have both. The methods disagree on it if two put it in opposite orders, each by more than any stated margin, and it's otherwise too close to tell if one is within that margin. Signs are counted likewise. A percentage is null where the mean size is within the margin. Agreement between methods doesn't show that they're right.", "quantities": [{"quantity": "the harmonic wavenumber of the highest local vibrational mode of the defect's light atoms and their neighbours, in cm⁻¹", "methods_and_checks": ["Plane-wave PAW DFT in VASP, by finite displacements, in cells of 64 to 224 sites. Each method relaxes the defect itself, on one fixed lattice. A mode counts as local only outside the host's phonon bands, so a defect with none may still vibrate faster than one whose mode lies in a gap between them. Another method's value is for the mode that is highest in r²SCAN, though it may not be that method's own highest. It's r²SCAN's value times their ratio, which may be from a smaller cell or fewer k-points. A small v is a vacancy. For modes of heavier atoms, r²SCAN passed a check against 45 measured lines in semiconductors, with none in an oxide. It found no mode for one. Its harmonic values of the rest were 2.0% off on average and 9% at worst, and its changes between defects in one host were 8% off, with the right sign in 269 of the 270 that were over 3%. HSE06 was about 2% off, and PBEsol and RPBE 3 to 4% too low."], "members": [{"member": "-1", "note": "In r²SCAN it lies 54% above the host's phonon bands. The light atom with the largest share is O (70%), which is nearest to Si at 1.62 Å and In at 2.14 Å.", "r²SCAN": 965.0, "HSE06": 977.0, "PBEsol": 929.0, "RPBE": 937.0}, {"member": "+1", "note": "In r²SCAN it lies 48% above the host's phonon bands. The light atom with the largest share is O (59%), which is nearest to O at 1.47 Å and Si at 1.74 Å.", "r²SCAN": 930.0, "HSE06": 1039.0}, {"member": "+2", "note": "In r²SCAN it lies 57% above the host's phonon bands. The light atom with the largest share is O (52%), which is nearest to O at 1.37 Å and Si at 1.84 Å.", "r²SCAN": 984.0, "HSE06": 1214.0, "PBEsol": 967.0, "RPBE": 932.0}], "agreement": {"margin": 10.0, "all methods": {"on_each_member's_sign": {"agree": 3, "disagree": 0}, "on_each_pair's_order": {"agree": 1, "disagree": 1, "too_close_to_tell": 1}}, "HSE06 against r²SCAN": {"on_each_member's_sign": {"agree": 3, "disagree": 0}, "on_each_pair's_order": {"agree": 2, "disagree": 1}, "mean_difference": 117.0, "mean_absolute_difference_as_percent_of_the_mean_size": 12.2, "mean_absolute_difference_in_changes_between_members_as_percent_of_their_mean_size": 403.7}, "PBEsol against r²SCAN": {"on_each_member's_sign": {"agree": 2, "disagree": 0}, "on_each_pair's_order": {"agree": 1, "disagree": 0}, "mean_difference": -26.5, "mean_absolute_difference_as_percent_of_the_mean_size": 2.7, "mean_absolute_difference_in_changes_between_members_as_percent_of_their_mean_size": 100.0}, "RPBE against r²SCAN": {"on_each_member's_sign": {"agree": 2, "disagree": 0}, "on_each_pair's_order": {"agree": 0, "disagree": 0, "too_close_to_tell": 1}, "mean_difference": -40.0, "mean_absolute_difference_as_percent_of_the_mean_size": 4.1, "mean_absolute_difference_in_changes_between_members_as_percent_of_their_mean_size": 126.3}}}]}